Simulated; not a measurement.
{"property": "cleavage with guests", "host": "TiN", "host_structure": "rock-salt", "plane": "(1 0 0)", "guest": "Al on Ti sites", "coverage": "2.79 per nm², which is 1 in 4 of the plane's own cells", "series": ["The cleavage of rock-salt TiN on (1 0 0), with guests on Ti sites, 1 in 4 cells", "The cleavage of rock-salt TiN on (1 0 0), with Al on Ti sites"], "definition": "The guests lie in an ordered sheet at the cut. The work of separation is the energy to part the crystal at a cut, per unit area, and so is the sum of the two new faces' energies. The rigid one moves the two sides apart with no atom relaxed, and the traction is its slope with the opening. The relaxed work's change for each guest is the guest's energy on the new face less that in the crystal, which is the segregation energy in Rice and Wang's theory of embrittlement. A negative one weakens the crystal. The number of guests is fixed, as in a fast fracture, and every cell is neutral. The relaxed work takes them from their lowest form in the crystal to their lowest on a face, and the rigid one parts the crystal as it has relaxed around them. The rigid values are those of one cut. The cut one layer further along, or one that leaves the guests on the other half, can be weaker. Other defects of the same atoms in the crystal, such as an interstitial guest beside a vacancy, weren't searched, and may be lower. The z axis is the plane's normal, so a slab's upper face is (1 0 0).", "method": "r²SCAN in VASP 6.6.1 (a patched build), on 48 sites that are 12.7 Å thick, in a cell of 5.98 × 5.98 Å, with about 12.5 Å of vacuum once they're apart. The learned potential PET-MAD ranked the plane's cuts, of which r²SCAN's lowest was taken, and searched the clean faces for a reconstruction in this cell. It then relaxed the guest from the faces' outermost Ti sites, and from each sort of Ti site in the crystal, in 22 relaxations. r²SCAN relaxed the lowest forms, and every value and structure here is DFT's. In the crystal the plane's lattice and the cell's lean were held, and its height relaxed on the coarser mesh, so the traction at no opening isn't quite zero. The guest was given no moment of its own in its relaxations. In the guest's relaxations, the host's own atoms were given moments only on a face whose clean form has some. Proposed forms in which a layer peels off were left out, since in a metastable crystal they begin another phase. So were clean faces on which the search's heat or hard shakes had put an atom on another element's site, or sunk one metal below another, which takes diffusion. The slab's middle, with 16 of its atoms, was held as in the crystal. The rest was relaxed on 16 k-points, and the energy is on 49 k-points, with Methfessel–Paxton smearing of 0.2 eV and, where its faces differ, a dipole correction. A relaxation had that only if the slab has a gap and its two vacuum levels differ by over 1 eV. The closed cell has the same points in the plane, and its cut was opened by lengthening its third vector, with fewer points along that as it opens, which can move the curve's tail by up to 3% of the work. All values are from plane waves to 600 eV and the PAW datasets Ti_sv_GW, N_GW_new and Al. Stresses were corrected for the basis's Pulay stress. Moments, parallel on each face, were tried on any d elements among the atoms that lose bonds, and then also on any C or N that loses about three or more. A magnetic state is given if it's over 4 meV lower, so where moments are just setting in, a traction can be too high by a few per cent of the peak. PBEsol, RPBE and r²SCAN+rVV10 repeated the key energies, and the traction at r²SCAN's peak, as single points on its structures, strained to their own lattices, but for r²SCAN+rVV10, which is on r²SCAN's. The other functionals had the starting moments of r²SCAN's magnetic states, and tried no others. Bader's charges are from critic2. Neighbours are listed out to 2.58 Å, or to 1.22 times the nearest one's distance if that is more, and gaps are those on the k-mesh. There is no spin–orbit coupling, zero-point motion or temperature.", "known_errors": "Values of this sort haven't been checked against measurements. In a few tests, a finer k-mesh, a thicker slab or single points in a second code, our DFT code, moved a guest's change in the relaxed work by about 0.01 eV, or under 1% of its cell's work. A harder search of 9 random cases moved none by over 0.01 eV. Those forms are included, but a face, or a guest on a site, may have a lower one too. The changes in the rigid work and the traction depend far more on the guest's form, and on how it lies to the cut: with N in AlN, two equally low forms give the first as 0.0 and −1.0 eV. ", "change_in_the_relaxed_work_eV_per_guest": {"r2SCAN": 0.19, "PBEsol": 0.16, "RPBE": 0.22, "r2SCAN+rVV10": 0.15}, "agreement_on_that_change": "The methods agree on the sign. They span 0.07 eV, or 39% of their mean size.", "change_in_the_relaxed_work_percent": {"r2SCAN": 2.8, "PBEsol": 2.4, "RPBE": 4.7, "r2SCAN+rVV10": 1.8}, "change_in_the_rigid_work_eV_per_guest": {"r2SCAN": -0.04, "PBEsol": -0.1, "RPBE": -0.04, "r2SCAN+rVV10": -0.07}, "change_in_the_peak_traction_percent": {"r2SCAN": -0.3, "PBEsol": -1.3, "RPBE": -0.5, "r2SCAN+rVV10": -0.5}, "agreement_on_the_traction's_change": "Every method is within 1.5 percentage points of zero.", "relaxed_work_of_separation_J_per_m2": {"with_guests": {"r2SCAN": 3.04, "PBEsol": 3.05, "RPBE": 2.14, "r2SCAN+rVV10": 3.64}, "clean": {"r2SCAN": 2.96, "PBEsol": 2.98, "RPBE": 2.04, "r2SCAN+rVV10": 3.58}}, "peak_traction_GPa": {"with_guests": {"r2SCAN": 32.0, "PBEsol": 33.1, "RPBE": 26.8, "r2SCAN+rVV10": 33.8}, "clean": {"r2SCAN": 32.0, "PBEsol": 33.5, "RPBE": 26.9, "r2SCAN+rVV10": 34.0}}, "cut": {"bonds_broken_in_the_cell": "8 Ti–N of 2.12 Å", "outermost_atoms": "4 Ti + 4 N on both faces", "gap_between_its_atomic_planes_ang": 2.12}, "perfect_crystal_r2SCAN": {"space_group": "Fm-3m (225)", "conventional_cell_to_which_the_indices_refer": {"a_ang": 4.231}, "atoms": [{"element": "Ti", "neighbours_ang": "6 N at 2.116", "bader_charge_e": 1.83}, {"element": "N", "neighbours_ang": "6 Ti at 2.116", "bader_charge_e": -1.83}]}, "guest_in_the_crystal_r2SCAN": {"distance_from_the_cut's_middle_ang": 1.06, "neighbours_ang": "6 N at 2.042", "bader_charge_e": 2.47, "expansion_along_the_normal_on_the_coarser_mesh_ang": -0.01, "that_on_the_finer_mesh_estimated_from_its_remaining_stress_ang": -0.04, "starts_on_the_coarser_mesh": [{"start": "one of the search's", "ended": "as the one given"}], "structure": {"cell_ang": [[5.984, 0.0, 0.0], [0.0, 5.984, 0.0], [0.0, 0.0, 12.689]], "atoms_ang": ["Ti 2.975 2.975 1.059", "N -1.496 1.496 1.054", "Ti 4.488 4.488 3.180", "N -0.002 2.994 3.170", "Ti 5.977 5.977 5.287", "N 1.496 4.488 5.287", "Ti 7.480 7.480 7.442", "N 2.994 5.982 7.404", "Ti 8.959 8.959 9.515", "N 4.488 7.480 9.520", "N 5.933 9.028 11.631", "Ti 2.975 6.001 1.059", "N -1.496 4.488 0.984", "Ti 4.488 7.480 3.165", "N -0.002 5.982 3.170", "Ti 5.977 8.983 5.287", "N 1.496 7.480 5.287", "Ti 7.480 10.472 7.409", "N 2.994 8.978 7.404", "Ti 8.959 11.985 9.515", "N 4.488 10.472 9.590", "Ti 10.472 13.464 11.631", "N 5.933 11.917 11.631", "Ti 6.001 2.975 1.059", "N 1.496 1.496 1.031", "Ti 7.480 4.488 3.165", "N 2.994 2.994 3.170", "Ti 8.983 5.977 5.287", "N 4.488 4.488 5.287", "Ti 10.472 7.480 7.409", "N 5.982 5.982 7.404", "Ti 11.985 8.959 9.515", "N 7.480 7.480 9.543", "Ti 13.464 10.472 11.631", "N 9.028 9.028 11.631", "Ti 6.001 6.001 1.059", "N 1.496 4.488 1.054", "Ti 7.480 7.480 3.132", "N 2.994 5.982 3.170", "Ti 8.983 8.983 5.287", "N 4.488 7.480 5.287", "Ti 10.472 10.472 7.394", "N 5.982 8.978 7.404", "Ti 11.985 11.985 9.515", "N 7.480 10.472 9.520", "Ti 13.464 13.464 11.631", "N 9.028 11.917 11.631", "Al 10.472 10.472 11.631"]}}, "guest_on_a_face_r2SCAN": {"face": "upper", "height_over_the_host's_outermost_atom_ang": -0.15, "neighbours_ang": "1 N at 1.956, 4 N at 2.066", "bader_charge_e": 2.43, "work_function_eV": {"upper_face": 2.81, "lower_face": 2.75}, "starts_on_the_coarser_mesh": [{"start": "one of the search's", "ended": "as the one given"}], "structure": {"cell_ang": [[5.984, 0.0, 0.0], [0.0, 5.984, 0.0], [0.0, 0.0, 23.1]], "atoms_ang": ["Ti 2.991 2.990 6.374", "N -1.495 1.495 6.200", "Ti 4.489 4.487 8.391", "N 0.001 2.991 8.359", "Ti 5.985 5.983 10.481", "N 1.497 4.487 10.481", "Ti 7.481 7.479 12.597", "N 2.993 5.983 12.597", "Ti 8.954 8.952 14.685", "N 4.489 7.479 14.713", "N 5.946 9.015 16.852", "Ti 2.991 5.985 6.374", "N -1.495 4.487 6.212", "Ti 4.489 7.479 8.377", "N 0.001 5.984 8.359", "Ti 5.985 8.975 10.481", "N 1.497 7.479 10.481", "Ti 7.481 10.471 12.597", "N 2.993 8.975 12.597", "Ti 8.954 11.991 14.685", "N 4.489 10.471 14.747", "Ti 10.473 13.464 16.689", "N 5.946 11.928 16.852", "Ti 5.987 2.990 6.374", "N 1.497 1.495 6.205", "Ti 7.481 4.487 8.377", "N 2.992 2.991 8.359", "Ti 8.977 5.983 10.481", "N 4.489 4.487 10.481", "Ti 10.473 7.479 12.597", "N 5.985 5.983 12.597", "Ti 11.992 8.952 14.685", "N 7.481 7.479 14.724", "Ti 13.465 10.471 16.689", "N 9.016 9.015 16.852", "Ti 5.987 5.985 6.374", "N 1.497 4.487 6.200", "Ti 7.481 7.479 8.383", "N 2.992 5.984 8.359", "Ti 8.977 8.975 10.481", "N 4.489 7.479 10.481", "Ti 10.473 10.471 12.597", "N 5.985 8.975 12.597", "Ti 11.992 11.991 14.685", "N 7.481 10.471 14.713", "Ti 13.465 13.464 16.707", "N 9.016 11.928 16.852", "Al 10.473 10.471 16.703"]}}, "clean_slab_r2SCAN": {"work_function_eV": 2.76, "largest_move_from_the_crystal's_sites_ang": 0.13}, "rigid_opening_with_guests_r2SCAN": {"columns": ["opening_ang", "energy_J_per_m2", "traction_GPa"], "rows": ["0 | 0.0 | 0.68", "0.25 | 0.478 | 29.7", "0.38 | 0.885 | 32.0", "0.45 | 1.108 | 31.6", "0.65 | 1.704 | 27.2", "0.9 | 2.301 | 19.5", "1.4 | 2.981 | 8.28", "2.2 | 3.357 | 2.44", "apart | 3.622 | –"]}, "rigid_opening_clean_r2SCAN": {"columns": ["opening_ang", "energy_J_per_m2", "traction_GPa"], "rows": ["0 | 0.0 | -0.44", "0.25 | 0.461 | 29.4", "0.38 | 0.867 | 32.0", "0.45 | 1.091 | 31.7", "0.65 | 1.693 | 27.5", "0.9 | 2.293 | 19.7", "1.4 | 2.967 | 8.1", "2.2 | 3.341 | 2.48", "apart | 3.642 | –"]}, "run_times": ["r²SCAN relaxation of the crystal, in VASP (2 atoms): 165 s on 16 vCPUs (AMD EPYC).", "a search of cuts and their faces on the learned potential PET-MAD (12 atoms): 107 s on 16 vCPUs (AMD EPYC).", "r²SCAN relaxation of a slab, in VASP (12 atoms): 545 s on 16 vCPUs (AMD EPYC).", "r²SCAN trial of moments, in VASP (12 atoms): 229 s on 16 vCPUs (AMD EPYC).", "r²SCAN relaxation of a slab, from a shake, in VASP (12 atoms): 554 s on 16 vCPUs (AMD EPYC).", "a search of faces in a wider cell on the learned potential PET-MAD (48 atoms): 321 s on 16 vCPUs (Intel Xeon).", "r²SCAN relaxation of a slab, in VASP, 2 runs (48 atoms): 872 to 1,473 s each on 32 vCPUs (Intel Xeon).", "r²SCAN trial of moments, in VASP (48 atoms): 2,913 s on 32 vCPUs (Intel Xeon).", "r²SCAN relaxation of a slab, from a shake, in VASP (48 atoms): 5,704 s on 32 vCPUs (AMD EPYC).", "a search of a guest's sites on the learned potential PET-MAD (48 atoms): 103 s on 16 vCPUs (AMD EPYC).", "r²SCAN single point of the closed cell, in VASP, 3 runs (48 atoms): 550 to 1,102 s each on 32 vCPUs (AMD EPYC, Intel Xeon).", "r²SCAN single point of a slab, in VASP, 4 runs (48 atoms): 1,246 to 3,971 s each on 32 vCPUs (AMD EPYC, Intel Xeon).", "r²SCAN single point of a partly opened cut, in VASP, 14 runs (48 atoms): 816 to 1,512 s each on 32 vCPUs (AMD EPYC, Intel Xeon).", "PBEsol relaxation of the crystal, in VASP (2 atoms): 27 s on 16 vCPUs (AMD EPYC).", "PBEsol single point of the closed cell, in VASP, 2 runs (48 atoms): 704 to 809 s each on 32 vCPUs (AMD EPYC).", "PBEsol single point of a slab, in VASP, 4 runs (48 atoms): 648 to 1,644 s each on 32 vCPUs (AMD EPYC, Intel Xeon).", "PBEsol single point of a partly opened cut, in VASP, 2 runs (48 atoms): 617 to 675 s each on 32 vCPUs (Intel Xeon).", "RPBE relaxation of the crystal, in VASP (2 atoms): 20 s on 16 vCPUs (AMD EPYC).", "RPBE single point of the closed cell, in VASP, 2 runs (48 atoms): 690 to 833 s each on 32 vCPUs (AMD EPYC).", "RPBE single point of a slab, in VASP, 4 runs (48 atoms): 942 to 1,647 s each on 32 vCPUs (AMD EPYC, Intel Xeon).", "RPBE single point of a partly opened cut, in VASP, 2 runs (48 atoms): 963 to 990 s each on 32 vCPUs (AMD EPYC).", "r²SCAN+rVV10 single point of the closed cell, in VASP, 2 runs (48 atoms): 737 to 923 s each on 32 vCPUs (AMD EPYC).", "r²SCAN+rVV10 single point of a slab, in VASP, 4 runs (48 atoms): 1,050 to 1,609 s each on 32 vCPUs (AMD EPYC).", "r²SCAN+rVV10 single point of a partly opened cut, in VASP, 2 runs (48 atoms): 1,380 to 1,867 s each on 32 vCPUs (AMD EPYC).", "r²SCAN relaxation of the crystal with its guest, in VASP (48 atoms): 1,809 s on 32 vCPUs (AMD EPYC)."]}